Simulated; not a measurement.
{"series": "The wires of CoSi2 (fluorite) along [110]", "what_changes": "the diameter, and with it the cross-section's shape and any surplus element", "about": "These values are gathered from the members' own records, and the series may have further members that aren't given here. A pair of members is compared in the methods that have both. The methods disagree on it if two put it in opposite orders, each by more than any stated margin, and it's otherwise too close to tell if one is within that margin. Signs are counted likewise. A percentage is null where the mean size is within the margin. Agreement between methods doesn't show that they're right.", "quantities": [{"quantity": "the ballistic conductance per area along [110], in 1/(fΩ m²)", "methods_and_checks": ["Plane-wave DFT in VASP, for perfect, free-standing cuts through the crystal, relaxed in r²SCAN in their shortest repeat, and scaled to each other method's lattice. Sizes are nominal. The ballistic conductance counts the open channels at 300 K, and isn't a resistivity. It hasn't been checked against measurements."], "members": [{"member": "0.46 nm, of Co2Si3", "note": "It has moments in r²SCAN, unlike the bulk in these runs. r²SCAN tends to overestimate a metal's moments, so they may be too large or spurious. The methods differ by over half on the largest moment, which is part of their spread. In r²SCAN a start from larger moments didn't settle or gave no result. In PBEsol the conductance changes by over half within 0.1 eV of the chemical potential, so a small error in the levels would move it much.", "r²SCAN": 1.44, "PBEsol": 1.38, "RPBE": 1.16}, {"member": "0.62 nm, of Co3Si6", "note": "In PBEsol and RPBE the structure from r²SCAN's first relaxation is over 10 meV lower than this one, and has a conductance that differs by over a tenth. So any agreement between the methods rests on this structure. It has moments in r²SCAN, unlike the bulk in these runs. r²SCAN tends to overestimate a metal's moments, so they may be too large or spurious. The methods differ by over half on the largest moment, which is part of their spread. In r²SCAN two starts ended in different states of the spins, and this is the lowest that we found.", "r²SCAN": 0.789, "PBEsol": 0.742, "RPBE": 0.735}, {"member": "0.87 nm, of Co6Si12", "r²SCAN": 0.653, "PBEsol": 0.657, "RPBE": 0.641}, {"member": "1.01 nm, of Co8Si16", "note": "It has moments in r²SCAN, unlike the bulk in these runs. r²SCAN tends to overestimate a metal's moments, so they may be too large or spurious. Only r²SCAN's values are of a state with spin, as the other methods' final runs have none, which is part of their spread. In r²SCAN two starts ended in different states of the spins, and this is the lowest that we found.", "r²SCAN": 0.468, "PBEsol": 0.481, "RPBE": 0.467}, {"member": "1.32 nm, of Co14Si27", "note": "It has moments in r²SCAN, unlike the bulk in these runs. r²SCAN tends to overestimate a metal's moments, so they may be too large or spurious. The methods differ by over half on the largest moment, which is part of their spread. Its moments gain only 5 meV, on few k-points, and weren't checked on denser ones, which removed some such gains in other wires. In r²SCAN two starts ended in different states of the spins. ", "r²SCAN": 0.568, "PBEsol": 0.595, "RPBE": 0.575}, {"member": "1.63 nm, of Co21Si42", "r²SCAN": 0.567, "PBEsol": 0.566, "RPBE": 0.551}, {"member": "1.94 nm, of Co30Si59", "note": "The largest moment in r²SCAN was 0.23 μB in the relaxation, and 0.01 μB in a final run from those moments, with a narrower smearing and denser k-points, so the moments are unsure. In r²SCAN two starts ended in different states of the spins. ", "r²SCAN": 0.61, "PBEsol": 0.603, "RPBE": 0.588}], "agreement": {"margin": 0.02, "all methods": {"on_each_member's_sign": {"agree": 7, "disagree": 0}, "on_each_pair's_order": {"agree": 19, "disagree": 0, "too_close_to_tell": 2}}, "PBEsol against r²SCAN": {"on_each_member's_sign": {"agree": 7, "disagree": 0}, "on_each_pair's_order": {"agree": 19, "disagree": 0, "too_close_to_tell": 2}, "mean_difference": -0.0101, "mean_absolute_difference_as_percent_of_the_mean_size": 3.1, "mean_absolute_difference_in_changes_between_members_as_percent_of_their_mean_size": 11.4}, "RPBE against r²SCAN": {"on_each_member's_sign": {"agree": 7, "disagree": 0}, "on_each_pair's_order": {"agree": 19, "disagree": 0, "too_close_to_tell": 2}, "mean_difference": -0.054, "mean_absolute_difference_as_percent_of_the_mean_size": 7.7, "mean_absolute_difference_in_changes_between_members_as_percent_of_their_mean_size": 28.4}}}, {"quantity": "the excess energy over the bulk and any surplus element, for the nominal surface, in J/m²", "methods_and_checks": ["Plane-wave DFT in VASP, for perfect, free-standing cuts through the crystal, relaxed in r²SCAN in their shortest repeat, and scaled to each other method's lattice. Sizes are nominal. The ballistic conductance counts the open channels at 300 K, and isn't a resistivity. It hasn't been checked against measurements."], "members": [{"member": "0.46 nm, of Co2Si3", "note": "It has moments in r²SCAN, unlike the bulk in these runs. r²SCAN tends to overestimate a metal's moments, so they may be too large or spurious. The methods differ by over half on the largest moment, which is part of their spread. In r²SCAN a start from larger moments didn't settle or gave no result. In PBEsol the conductance changes by over half within 0.1 eV of the chemical potential, so a small error in the levels would move it much.", "r²SCAN": 2.21, "PBEsol": 2.3, "RPBE": 1.75}, {"member": "0.62 nm, of Co3Si6", "note": "In PBEsol and RPBE the structure from r²SCAN's first relaxation is over 10 meV lower than this one, and has a conductance that differs by over a tenth. So any agreement between the methods rests on this structure. It has moments in r²SCAN, unlike the bulk in these runs. r²SCAN tends to overestimate a metal's moments, so they may be too large or spurious. The methods differ by over half on the largest moment, which is part of their spread. In r²SCAN two starts ended in different states of the spins, and this is the lowest that we found.", "r²SCAN": 2.16, "PBEsol": 2.25, "RPBE": 1.72}, {"member": "0.87 nm, of Co6Si12", "r²SCAN": 2.26, "PBEsol": 2.32, "RPBE": 1.78}, {"member": "1.01 nm, of Co8Si16", "note": "It has moments in r²SCAN, unlike the bulk in these runs. r²SCAN tends to overestimate a metal's moments, so they may be too large or spurious. Only r²SCAN's values are of a state with spin, as the other methods' final runs have none, which is part of their spread. In r²SCAN two starts ended in different states of the spins, and this is the lowest that we found.", "r²SCAN": 2.01, "PBEsol": 2.06, "RPBE": 1.59}, {"member": "1.32 nm, of Co14Si27", "note": "It has moments in r²SCAN, unlike the bulk in these runs. r²SCAN tends to overestimate a metal's moments, so they may be too large or spurious. The methods differ by over half on the largest moment, which is part of their spread. Its moments gain only 5 meV, on few k-points, and weren't checked on denser ones, which removed some such gains in other wires. In r²SCAN two starts ended in different states of the spins. ", "r²SCAN": 2.0, "PBEsol": 2.04, "RPBE": 1.57}, {"member": "1.63 nm, of Co21Si42", "r²SCAN": 2.01, "PBEsol": 2.05, "RPBE": 1.58}, {"member": "1.94 nm, of Co30Si59", "note": "The largest moment in r²SCAN was 0.23 μB in the relaxation, and 0.01 μB in a final run from those moments, with a narrower smearing and denser k-points, so the moments are unsure. In r²SCAN two starts ended in different states of the spins. ", "r²SCAN": 2.05, "PBEsol": 2.08, "RPBE": 1.61}], "agreement": {"margin": 0.03, "all methods": {"on_each_member's_sign": {"agree": 7, "disagree": 0}, "on_each_pair's_order": {"agree": 14, "disagree": 0, "too_close_to_tell": 7}}, "PBEsol against r²SCAN": {"on_each_member's_sign": {"agree": 7, "disagree": 0}, "on_each_pair's_order": {"agree": 15, "disagree": 0, "too_close_to_tell": 6}, "mean_difference": 0.0571, "mean_absolute_difference_as_percent_of_the_mean_size": 2.7, "mean_absolute_difference_in_changes_between_members_as_percent_of_their_mean_size": 22.6}, "RPBE against r²SCAN": {"on_each_member's_sign": {"agree": 7, "disagree": 0}, "on_each_pair's_order": {"agree": 14, "disagree": 0, "too_close_to_tell": 7}, "mean_difference": -0.443, "mean_absolute_difference_as_percent_of_the_mean_size": 21.1, "mean_absolute_difference_in_changes_between_members_as_percent_of_their_mean_size": 18.8}}}]}